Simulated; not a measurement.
{"property": "energy of slip along a plane", "host": "BN", "host_structure": "zinc-blende", "slip": "slip by 1/6[1 1 -2] on (1 1 1), in the glide set", "series": ["The slip by 1/6[1 1 -2] on (1 1 1), in the glide set in zinc-blende crystals", "Slip in zinc-blende BN"], "definition": "It's the generalised stacking-fault energy: the excess over the perfect crystal, for each unit of area, as the crystal above a plane slips on that below. Its highest value is the unstable fault energy, and isn't a dislocation's Peierls barrier. On the straight path the atoms and the cell relax only along the normal. No atom relaxes along the vector, and the plane keeps its smallest cell, so a lower route may exist.", "method": "r²SCAN, with plane waves and PAW, in a leaning periodic cell of 22 atoms with no vacuum, and one slip plane in its 23 Å. The learned potential PET-MAD mapped 77 shifts, up to 0.5 Å to either side of the straight path. It found no route over 4% lower, and r²SCAN's top fell by under 2% when it was shaken and freed sideways. The plane waves faded out smoothly about a cutoff of 510 eV, with Gaussian smearing of 0.05 eV, and energies are taken to zero width. It was relaxed on 11×11×1 k-points, and its energy is on 18×18×1. The DFT code's search for lower electronic states ran on each final structure, and included magnetic ones. HSE06, PBEsol and LDA repeated the highest points and the end as single points on r²SCAN's structures, at 480, 480 and 480 eV. The structures were scaled by 0.999 for PBEsol and 0.992 for LDA, which brings the pure host to that functional's own volume. HSE06 took the coarser mesh, and its energies add r²SCAN's change from that to the finer one. There is no spin–orbit coupling, and no vibration or temperature. Neighbours are listed out to 1.91 Å, or to 1.22 times the nearest one's distance if that is more.", "known_errors": "The energy of slip hasn't been checked against measurements. Cells half as long again moved six curves' tops by 0.3% on average. A search on a wider grid, with about four times the points, found no lower unbroken path for any of 20 curves drawn at random.", "geometry_r2SCAN": {"vector_in_the_printed_cells_ang": [1.276, 0.737, 0.0], "its_length_ang": 1.474, "gap_between_the_atomic_planes_ang": 0.521}, "straight_path": {"highest_energy_mJ_per_m2": {"r2SCAN": 3567, "HSE06": 3695, "PBEsol": 3597, "LDA": 3775}, "agreement": "The methods agree on the sign. They span 208, or 6% of their mean size.", "its_share_of_the_vector": 0.5, "steepest_slope_r2SCAN_GPa": 78.72, "curve_r2SCAN": {"share_of_the_vector": [0.1, 0.2, 0.3, 0.4, 0.5, 0.6, 0.7, 0.8, 0.9, 1.0], "energy_mJ_per_m2": [533, 1633, 2665, 3331, 3567, 3371, 2751, 1772, 720, 208], "restoring_stress_GPa": [63.94, 77.88, 59.1, 30.73, 1.36, -27.88, -55.75, -74.2, -61.34, 0.0], "expansion_along_the_normal_ang": [0.01, 0.02, 0.04, 0.06, 0.07, 0.07, 0.06, 0.05, 0.04, 0.04], "gap_on_the_mesh_eV": [4.5, 3.57, 3.02, 2.73, 2.64, 2.88, 3.2, 3.69, 4.54, 5.13], "shortest_distance_across_the_plane_ang": ["N–B 1.51", "N–B 1.47", "N–B 1.45", "N–B 1.43", "N–B 1.43", "N–B 1.43", "N–B 1.45", "N–B 1.47", "N–B 1.51", "N–B 1.57"]}, "at_the_highest_point_r2SCAN": {"on_the_coarser_mesh_mJ_per_m2": 3567, "nearest_inequivalent_atoms": [{"element": "N", "height_ang": -2.39, "neighbours_ang": "1 B at 1.556, 3 B at 1.565", "bader_charge_e": -2.26}, {"element": "B", "height_ang": -1.86, "neighbours_ang": "1 N at 1.540, 3 N at 1.565", "bader_charge_e": 2.27}, {"element": "N", "height_ang": -0.32, "neighbours_ang": "2 B at 1.430, 1 B at 1.540", "bader_charge_e": -2.29}, {"element": "B", "height_ang": 0.32, "neighbours_ang": "2 N at 1.430, 1 N at 1.535", "bader_charge_e": 2.3}, {"element": "N", "height_ang": 1.86, "neighbours_ang": "1 B at 1.535, 3 B at 1.564", "bader_charge_e": -2.29}, {"element": "B", "height_ang": 2.38, "neighbours_ang": "1 N at 1.556, 3 N at 1.564", "bader_charge_e": 2.27}], "cell_ang": [[2.552, 0.0, 0.0], [1.276, 2.21, 0.0], [-0.638, -0.368, 22.99]], "atoms_ang": ["B 1.276 0.737 0.289", "N 1.276 0.737 1.845", "B 2.552 1.474 2.371", "N 2.552 1.474 3.928", "B 0.000 0.000 4.454", "N 0.000 0.000 6.010", "B 1.276 0.737 6.537", "N 1.276 0.737 8.092", "B 2.552 1.474 8.620", "N 2.552 1.474 10.160", "B 0.638 0.368 10.806", "N 0.638 0.368 12.342", "B 1.914 1.105 12.867", "N 1.914 1.105 14.423", "B 3.191 1.842 14.949", "N 3.191 1.842 16.505", "B 0.638 0.368 17.032", "N 0.638 0.368 18.588", "B 1.914 1.105 19.114", "N 1.914 1.105 20.670", "B 3.191 1.842 21.197", "N 3.191 1.842 22.753"]}}, "energy_at_the_straight_path's_end_mJ_per_m2": {"r2SCAN": 208, "HSE06": 209, "PBEsol": 178, "LDA": 191}, "perfect_crystal_r2SCAN": {"space_group": "F-43m (216)", "unstrained_cell_to_which_the_indices_refer": {"a_ang": 3.61, "b_ang": 3.61, "c_ang": 3.61, "alpha": 90.0, "beta": 90.0, "gamma": 90.0}, "bulk_modulus_at_fixed_shape_and_sites_GPa": 391, "unstrained_gap_eV": 5.0, "atoms": [{"element": "B", "neighbours_ang": "4 N at 1.563", "bader_charge_e": 2.26}, {"element": "N", "neighbours_ang": "4 B at 1.563", "bader_charge_e": -2.26}]}, "run_times": ["r²SCAN relaxation of the perfect crystal, in the DFT code (2 atoms): 6 s on 8 vCPUs (AMD EPYC).", "a search of paths of slip on the learned potential PET-MAD (12 atoms): 20 s on 16 vCPUs (AMD EPYC).", "r²SCAN single points of the perfect crystal, in the DFT code (22 atoms): 68 s on 8 vCPUs (Intel Xeon).", "r²SCAN relaxations and single points along a slip, in the DFT code, 2 runs (22 atoms): 112 to 238 s each on 16 vCPUs (AMD EPYC, AMD EPYC 9755).", "HSE06 single points on r²SCAN's structures, in the DFT code (22 atoms): 284 s on 16 vCPUs (Intel Xeon).", "PBEsol search for the perfect crystal's volume, in the DFT code (2 atoms): 4 s on 8 vCPUs (AMD EPYC).", "PBEsol single points on r²SCAN's structures, in the DFT code (22 atoms): 23 s on 16 vCPUs (AMD EPYC).", "LDA search for the perfect crystal's volume, in the DFT code (2 atoms): 3 s on 8 vCPUs (AMD EPYC).", "LDA single points on r²SCAN's structures, in the DFT code (22 atoms): 45 s on 16 vCPUs (Intel Xeon)."]}